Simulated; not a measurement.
{"reaction": "Ni(PF3)3 + HI → NiHI(PF3)3", "what": "Oxidative addition in the gas: the metal inserts into the I–H bond of HI.", "about": "One reaction of two uncharged molecules in the gas. The first is a precursor for atomic layer or chemical vapour deposition, a fragment of one or the product of its earlier exchanges, and the other a co-reactant, etchant, by-product or radical that it may meet. Such reactions run where doses overlap, and are only analogues of those on a surface. The reaction was listed by rule, so the same pair may react faster in another way, and its molecules may never have been made. Each is taken as a monomer, though some, such as BH3 and many of Al's, dimerise. Formulas show which atoms are joined, and no multiple bonds.", "method": {"program": "PySCF 2.15.1, in Gaussian basis sets with density fitting. Elements beyond Kr have scalar-relativistic core potentials, and lighter ones no relativity.", "search": "The learned potential OrbMol-v2 searched each molecule's shapes, conformers and spins. It sought the path from random guesses with the bonds half made, and by drawing the free molecules together, and followed each saddle down on both sides. Isomers of one complex are taken to interconvert freely.", "structures": "The lowest few forms of each molecule and the lowest path's saddles were relaxed in ωB97X-D3(BJ), in def2-TZVP with def2-SVP on C and H. So were that path's intermediates, and the reactants' complex and the deepest one where the potential binds them by over 34 kJ/mol, in one whole spin. That functional also gave the harmonic vibrations (by finite differences), the dipoles, the Mayer bond orders and the Hirshfeld charges, whose free atoms are spherical, spin-restricted Hartree–Fock ones. A structure that is marked as repeated is ωB97X-V's instead, as are its vibrations.", "energies": "Single points on those structures in def2-TZVPD, with no counterpoise correction. ωB97M-V is the main method, and each molecule has the spin that is lowest in it. Open shells are unrestricted, and so is a singlet saddle, pair's complex or molecule with a partly filled d shell, where ωB97X-D3(BJ) finds that lower. Those states were tested for stability only in that functional, from which the others start. The d⁰ molecules of Cr, Ru and Os were tested too, unless a doubt says otherwise, but are taken as open shells only where all four functionals prefer that by 8 kJ/mol or more, since exact exchange favours it. Other singlet molecules are restricted and untested. r²SCAN has no exact exchange, and usually puts barriers too low. Spin–orbit coupling is left out, but for the levels of free O, OH and halogen atoms, which are from separate first-order PBE0 runs in our DFT code.", "thermal_terms": "Ideal gases at 1 bar, of rigid rotors with unscaled harmonic vibrations, each in one conformer. The entropy of modes under about 100 cm⁻¹ is damped by Grimme's formula. All the methods share these terms.", "rates": "Transition-state theory from the free reactants over each saddle, with Eckart's tunnelling. That is in series with their meeting, as hard spheres 5 Å across, and with the products' parting, by detailed balance with such a meeting (or for a single product, with its falling apart at kT/h). They're forward rates, in the limit of high pressure, with any complex in a steady state. An error of 10 kJ/mol changes one eightfold at 300 °C. The shared entropies' error can be tenfold too, and isn't in the spread."}, "known_errors": ["Against measurements on small molecules, ωB97M-V missed three of our five marks. Its reaction enthalpies are off by 7 kJ/mol on average (8%) in 27 cases with no transition metal, which passed, and by 20 (24%) in 14 with one, which missed. Its 16 rates of abstraction are off threefold on average, which passed. Its 12 other rates are off twentyfold, and their changes between like cases by 106%, which missed. The worst are its only two of transition metals: Ti(NMe2)4 with NH3 is ten million times too slow, for no known reason, and Fe(CO)4 with H2, which changes spin, 20,000 times too fast. Its 20 activation energies are off by 7 kJ/mol (42%), which missed. In that order CCSD(T), which lacks that Ti case, is off by 6%, 16%, elevenfold, eightfold and 21%. Four more cases have no calculated rate. Nearly all the rates are of silanes and germanes, and none is of Mo, W, Ru, Rh or Ir, nor of an exchange between centres, a silylation, an addition to an oxo or a transfer of O.", "In 47 random cases with a rate, most of them small, a separate search from other random starts gave one over ten times higher in 1 (2%), by 300,000 times, and over ten times lower in 2.", "DFT refines only the potential's lowest saddle for a stage, unless that fails. "], "molecules": {"Ni(PF3)3": {"spin": "singlet", "dipole_D": 0.12, "symmetry_number": 6}, "HI": {"spin": "singlet", "reacting_bonds": ["I–H 1.61 Å, order 0.99"], "charges_e": ["I -0.06"], "dipole_D": 0.51, "symmetry_number": 1}, "NiHI(PF3)3": {"spin": "singlet", "reacting_bonds": ["Ni–I 2.50 Å, order 0.81", "Ni–H 1.43 Å, order 0.76"], "charges_e": ["Ni -0.18"], "dipole_D": 2.45, "symmetry_number": 3}}, "the_parted_bond_in_the_product": "I–H 3.93 Å, order 0.06", "reaction_enthalpy_at_298_K_kJ_mol": {"ωB97M-V": -72.2, "PW6B95-D3(BJ)": -68.5, "PBE0-D3(BJ)": -79.2, "r²SCAN-D4": -94.2, "range": "25.7 kJ/mol, 33% of their mean size", "signs": "agree"}, "of_which_zero_point_kJ_mol": 10.6, "reaction_entropy_at_298_K_J_mol_K": -166.7, "ωB97M-V_reaction_free_energy_at_1_bar_kJ_mol": {"100 °C": -9.6, "200 °C": 7.6, "300 °C": 24.8, "400 °C": 42.0}, "paths": [{"whole_spin": "singlet", "tries": 64, "path": "The lowest found. A lower one may exist.", "stages": [{"repeated": "So it was repeated in ωB97X-V, which gave any structure and vibrations here.", "no_barrier": "On the potential the free reactants can fall together into an intermediate with both the old and the new bonds with no barrier. ωB97X-V single points at 20 places on that approach, from +5 to -53 kJ/mol over those molecules in their lowest spins (with the zero of the first run), show none over 4 kJ/mol, though one between two of them wouldn't show, and that functional and basis tend to bind more than ωB97M-V does."}, {"saddle_between": "an intermediate with both the old and the new bonds and the product, by descents on the potential, whose saddle is like this one", "imaginary_mode_cm-1": "161i", "enthalpy_over_the_free_reactants_at_298_K_kJ_mol": {"ωB97M-V": -54.8, "PW6B95-D3(BJ)": -54.9, "PBE0-D3(BJ)": -68.7, "r²SCAN-D4": -86.7, "range": "31.9 kJ/mol, 48% of their mean size", "signs": "agree"}, "of_which_zero_point_kJ_mol": 4.4, "entropy_at_298_K_J_mol_K": -152.3, "parting": ["I–H 2.04 Å, order 0.31"], "forming": ["Ni–I 2.51 Å, order 0.77", "Ni–H 1.49 Å, order 0.55"], "charge_on_the_first_reactants_atoms_e": 0.08, "structure_Å": "Ni 0.00 0.00 0.00; F -1.33 0.89 -2.76; P -0.06 0.26 -2.09; F 0.09 -0.99 -3.00; F 1.02 1.16 -2.75; F -1.31 -2.76 0.84; P -1.60 -1.27 0.49; F -2.75 -1.50 -0.54; F -2.49 -0.91 1.73; F 1.18 2.48 1.57; P -0.08 1.93 0.84; F -0.37 3.16 -0.08; F -1.14 2.23 1.95; I 2.27 -1.07 0.12; H 0.67 -0.47 1.24"}], "lowest_complexes_found": [{"what": "an intermediate with both the old and the new bonds", "enthalpy_over_the_free_reactants_at_298_K_kJ_mol": {"ωB97M-V": -53.6, "PW6B95-D3(BJ)": -54.0, "PBE0-D3(BJ)": -67.5, "r²SCAN-D4": -85.0, "range": "31.4 kJ/mol, 48% of their mean size", "signs": "agree"}, "entropy_at_298_K_J_mol_K": -145.8, "parting": ["I–H 1.89 Å, order 0.44"], "forming": ["Ni–I 2.54 Å, order 0.69", "Ni–H 1.53 Å, order 0.45"], "charge_on_the_first_reactants_atoms_e": 0.02}]}], "rates": {"°C": [100, 200, 300, 400], "log10_rate_constant_cm3_per_molecule_and_s": {"ωB97M-V": [-9.6, -9.6, -9.7, -10.0], "PW6B95-D3(BJ)": [-9.6, -9.6, -9.7, -10.1], "PBE0-D3(BJ)": [-9.6, -9.6, -9.6, -9.6], "r²SCAN-D4": [-9.6, -9.6, -9.5, -9.5], "range": [0.0, 0.0, 0.2, 0.6]}, "ωB97M-V_log10_chance_per_collision": [0.0, 0.0, -0.2, -0.5], "ωB97M-V_limited_at_300_°C_by": "the reactants' meeting, so this is only a ceiling, and the need to line up can make the real rate far lower", "ωB97M-V_tunnelling_factor_at_the_highest_saddle": [1.0, 1.0, 1.0, 1.0]}, "doubts": ["A single product has to lose its energy in collisions, so at a reactor's low pressure the rate can be far lower, or the product may fall apart in another way.", "Some of these results are doubtful; see the notes after them."], "notes_on_the_results": {"doubts": ["Its highest saddle lies below the free reactants in electronic energy, where transition-state theory overstates the rate.", "The product's values are for its lowest isomer, whose new ligands are 180° apart. The path may end in a higher isomer that has them side by side, and no way between the two was sought."]}, "run_times": ["search over shapes, conformers and spins, with the learned potential OrbMol-v2, 3 runs (2 to 15 atoms): 7 to 66 s each on 4 vCPUs (AMD EPYC, Intel Xeon).", "ωB97X-D3(BJ) relaxations and vibrations, and single points in four functionals, in PySCF, 2 runs (13 to 15 atoms): 1,761 to 6,801 s each on 32 vCPUs (AMD EPYC).", "ωB97X-D3(BJ) relaxations and vibrations, and single points in four functionals, in PySCF (2 atoms): 11 s on 4 vCPUs (AMD EPYC).", "search for a reaction's path, with the learned potential OrbMol-v2 (15 atoms): 127 s on 16 vCPUs (Intel Xeon).", "ωB97X-D3(BJ) single points along a path, and a saddle search from its top, in PySCF (15 atoms): 5,780 s on 32 vCPUs (AMD EPYC).", "ωB97X-V single points along a path, in PySCF (15 atoms): 3,773 s on 32 vCPUs (AMD EPYC).", "ωB97X-D3(BJ) saddle search and vibrations, and single points in four functionals, in PySCF (15 atoms): 2,805 s on 32 vCPUs (Intel Xeon).", "ωB97X-D3(BJ) relaxation of a complex, its vibrations, and single points in four functionals, in PySCF, 2 runs (15 atoms): 2,169 to 2,717 s each on 32 vCPUs (AMD EPYC).", "ωB97X-V relaxation of a complex, its vibrations, and single points in four functionals, in PySCF (15 atoms): 3,398 s on 32 vCPUs (AMD EPYC)."]}